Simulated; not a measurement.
{"material": "Cmcm ZrSi(001) on I4/mcm AgAuF₄(112)", "family": "metals on semiconductors and insulators", "design": {"substrate": "AgAuF4", "film": "ZrSi", "fit": 1}, "method": "One abrupt interface between two stoichiometric slabs in vacuum, at 0 K, with the film strained to the substrate. Indices are on the axes of each space group's standard setting. Each crystal was relaxed beforehand in r²SCAN+rVV10 in VASP. The learned potential PET-MAD ranked its faces and endings, and with D3 chose the arrangement, and but for magnetic metals and some other magnets set the film's thinning and inner displacements and each slab's far face, which DFT holds as they are. r²SCAN+rVV10 in our DFT code (PAW, 480 eV, dipole correction) relaxed up to 6 Å on each side of the interface, and the same atoms of each slab alone, for up to three pairs of endings. The values are those of the pair with the highest work of separation less the cost of its two cuts, which is the potential's less what the bare slabs gain in DFT. Band edges are those of the unstrained bulk crystals in HSE06, plus any spin–orbit shift from r²SCAN in VASP, lined up by the atoms' potentials in each slab's middle, and followed to the interface along any field there.", "check_against_measurements": {"summary": "The barriers were compared with published measurements on 249 pairs, whatever face was measured and with a pair's two barriers related by its measured gap, and were 0.45 eV off for electrons and 0.53 for holes (root mean square), with the largest misses on wide gaps. Their differences between two substrates under one metal beat predicting none, though for electrons only narrowly without the gaps of over 5 eV, but those between two metals on one substrate didn't: they were 0.44 eV off against 0.38, though 70% of those measured at 0.2 eV or more had the right sign. The works were compared with those of 62 pairs, mostly from liquid drops on ceramics or glass and then raised by 28% (the median by which the solid metals' calculated surface energies exceed their liquids' measured surface tensions), and were 0.76 J/m² too high on average, most of all on nitrides, SiC and diamond, and their differences were worse than predicting none (1.04 against 0.54 J/m²). The dipole is unchecked. Where two metals' barriers were calculated to differ by 0.65 eV or more, the measured difference was typically a third of that, so a ranking of metals is the calculation's, and may not hold in real contacts. The 25 electron barriers that were calculated at 0.6 eV or less, with 1.5 eV or more for holes, were 0.5 eV too low on average. About a fifth of the library was added after this comparison: most of its magnets, ordered alloys and semimetals, every crystal of over 24 atoms, and those with Pr, Nd or a noble gas. Eleven electron barriers with those metals, seven of them Cr's, were then 0.77 eV off, or 0.43 without Cr on BN, which was 2.2 eV too low. Three more were stopped unfinished.", "properties": {"electron barrier": {"bar": "missed, with an error in a change of substrate of 0.63 eV, against a bar of 0.40 and 1.31 for predicting no change", "least_change_taken_as_resolved": "0.65 eV"}, "hole barrier": {"bar": "missed, with an error in a change of substrate of 0.80 eV, against a bar of 0.40 and 1.71 for predicting no change", "least_change_taken_as_resolved": "0.8 eV"}}, "failed": {"a barrier's change between two metals on one substrate": "an error of 0.44 eV, against a bar of 0.40 and 0.38 for predicting no change", "work of separation": "an error in a change of 1.04 J/m², against a bar of 0.45 and 0.54 for predicting no change"}}, "known_limit": "Against measurements of liquid metals on crystals with a gap, this method's works of separation did worse than predicting no change. They are those of ideal, clean faces, and can be many times the measured ones, above all on diamond, SiC and nitrides. Our DFT code often warns that a k-mesh, which is shifted off Γ, lacks the crystal's symmetry. For 107 bulk crystals with that warning, the HSE06 gaps were within 0.1 eV of VASP's. Its effect on the slabs is untested.", "warnings": ["Nothing tests how far the two crystals would react in time, or whether this interface could be grown. Other faces, endings or oxygen contents can give very different values."], "caution": "Some of these results are doubtful; see the notes after them.", "substrate": {"formula": "AgAuF4", "space_group": "I4/mcm", "lattice_lengths_A": [5.623, 5.623, 10.803], "face": "(112)", "cells_in_the_ending": 1, "outer_planes_before_relaxing": "F, F₂ at 1.1 Å, Ag₂Au₂F at 1.9 Å, F at 2.2 Å", "on_the_relaxed_bare_face": "each element's outermost atom lies at a depth of 0.0 Å for F, 1.9 Å for Au and 2.0 Å for Ag", "hse06_gap_eV": 2.3, "r2scan_rvv10_gap_without_spin_orbit_coupling_eV": 1.03, "spin_orbit_coupling_included": true, "bare_ionisation_energy_eV": 8.18, "bare_electron_affinity_eV": 5.88}, "film": {"formula": "ZrSi", "space_group": "Cmcm", "lattice_lengths_A": [3.763, 9.933, 3.751], "face": "(001)", "cells_in_the_ending": 1, "outer_planes_before_relaxing": "ZrSi, ZrSi at 1.9 Å", "on_the_relaxed_bare_face": "each element's outermost atom lies at a depth of 0.0 Å for Si and 0.2 Å for Zr", "note": "The lattice lengths are the unstrained crystal's, and the bare levels the strained film's.", "bare_work_function_eV": 3.56}, "fit": "6 cells of ZrSi(001) on 2 of AgAuF₄(112), with [510] along [1-31], in 106.7 Å² and 252 atoms; the film is strained by −0.2% and −4.7% in the plane and +2.6% along its normal", "values": {"electron_barrier_eV": 0.47, "hole_barrier_eV": 1.83, "work_of_separation_J_per_m2": 4.22, "shortest_distance_across_A": 1.7, "interface_dipole_eV": -2.79}, "standard_errors": {"electron_barrier_eV": 0.2, "hole_barrier_eV": 0.2, "interface_dipole_eV": 0.2}, "definitions": {"electron_barrier_eV": "The substrate's conduction edge less the Fermi level.", "hole_barrier_eV": "The Fermi level less the substrate's valence edge.", "work_of_separation_J_per_m2": "The energy to part the interface into two relaxed slabs, with the film still strained.", "shortest_distance_across_A": "The shortest distance between an atom of the substrate and one of the film.", "interface_dipole_eV": "How far joining raises the film's levels against the substrate's, from where a common vacuum level puts them.", "standard_errors": "Rough allowances for tied endings, a field in a slab, charge in r²SCAN's bands or a semimetal's gap on the k-mesh. They aren't statistical, and leave out the method's own error."}, "search": ["the learned potential PET-MAD, with D3's dispersion, relaxed 32 placings, and has a work of separation of 4.62 J/m² for this one", "AgAuF₄ ends, before relaxing and in one cell of its face, in F, F₂ at 1.1 Å, Ag₂Au₂F at 1.9 Å, F at 2.2 Å", "ZrSi ends, before relaxing and in one cell of its face, in ZrSi, ZrSi at 1.9 Å"], "other_endings": [], "bonding": "shortest distance across 1.70 Å (Si–F, the film's atom first); contacts within 1.17 times their covalent radii and 0.7 Å of both atoms' shortest: Si–F 1.9 per nm² at 1.70–1.79 Å, Zr–F 15.9 per nm² at 1.96–2.36 Å, Si–Au 3.7 per nm² at 2.25–2.55 Å", "structure": {"cell_A": [[6.707, 7.952, 0.0], [-6.707, 7.952, 0.0], [0.0, 0.0, 50.4]], "symbols": "F F F F Ag Ag Au Au F F F F F F F F Ag Ag Au Au F F F F F F F F Ag Ag Au Au F F F F F F F F Ag Ag Au Au F F F F F F F F Ag Ag Au Au F F F F F F F F Ag Ag Au Au F F F F F F F F Ag Ag Au Au F F F F F F F F Ag Ag Au Au F F F F F F F F Ag Ag Au Au F F F F F F F F Ag Ag Au Au F F F F F F F F Ag Ag Au Au F F F F F F F F Ag Ag Au Au F F F F F F F F Ag Ag Au Au F F F F F F F F Ag Ag Au Au F F F F Zr Si Zr Si Zr Si Zr Si Zr Si Zr Si Zr Si Zr Si Zr Si Zr Si Zr Si Zr Si Zr Si Zr Si Zr Si Zr Si Zr Si Zr Si Zr Si Zr Si Zr Si Zr Si Zr Si Zr Si Zr Si Zr Si Zr Si Zr Si Zr Si Zr Si Zr Si Zr Si Zr Si Zr Si Zr Si Zr Si Zr Si Zr Si Zr Si Zr Si Zr Si Zr Si", "substrate_atoms": 168, "positions_from_the_learned_potential_A": [[4.98, 5.96, 7.34], [-0.73, 8.57, 8.57], [-0.72, 11.3, 8.56], [2.75, 5.97, 8.9], [1.36, 4.03, 9.34], [-5.35, 7.9, 9.35], [4.68, 5.96, 9.21], [-1.91, 9.94, 9.25], [-0.11, 5.96, 9.57], [-3.13, 11.3, 9.93], [-3.14, 8.58, 9.93], [0.77, 1.99, 10.62], [4.39, 5.97, 11.17], [1.54, 4.58, 11.74], [1.54, 7.34, 11.74], [-1.47, 9.94, 12.21], [-2.9, 7.95, 12.47], [-2.9, 11.94, 12.47], [0.45, 1.99, 12.54], [0.43, 5.96, 12.54], [-4.32, 9.94, 12.84], [6.04, 7.35, 13.36], [-0.66, 12.53, 13.36], [3.1, 5.96, 13.8], [0.16, 1.99, 14.48], [-2.79, 8.55, 14.92], [-2.79, 11.33, 14.92], [0.87, 5.96, 15.44], [-0.55, 11.93, 15.74], [-0.55, 7.95, 15.74], [2.81, 5.96, 15.74], [-3.9, 9.94, 15.74], [4.75, 5.96, 16.04], [1.69, 3.38, 16.56], [-5.01, 8.55, 16.56], [-1.25, 9.94, 17.01], [2.52, 5.96, 17.68], [-0.43, 12.53, 18.13], [-0.43, 15.31, 18.13], [-3.48, 9.94, 18.65], [-4.9, 7.95, 18.95], [1.81, 3.98, 18.95], [-1.54, 9.94, 18.95], [-1.54, 13.92, 18.95], [0.4, 1.99, 19.25], [4.05, 7.35, 19.77], [-2.66, 12.53, 19.77], [1.1, 5.96, 20.21], [-1.83, 9.94, 20.89], [-4.78, 8.55, 21.33], [1.93, 3.38, 21.33], [-1.12, 13.92, 21.85], [-2.54, 11.93, 22.15], [-2.54, 7.95, 22.15], [0.81, 5.96, 22.15], [0.81, 1.99, 22.15], [2.75, 5.96, 22.45], [-0.3, 11.33, 22.97], [-0.3, 8.55, 22.97], [-3.25, 9.94, 23.41], [0.52, 5.96, 24.09], [-2.52, 12.58, 24.65], [4.11, 7.37, 24.58], [1.22, 1.92, 25.13], [-0.2, 7.93, 25.24], [-0.23, 11.97, 25.39], [-3.53, 9.93, 25.37], [3.03, 5.99, 25.45], [-1.59, 9.98, 25.68], [1.89, 7.34, 26.29], [1.91, 4.6, 26.27], [-0.62, 14.08, 26.78], [-3.91, 9.92, 27.32], [-2.05, 10.1, 29.79], [-0.04, 11.6, 27.93], [1.53, 7.47, 30.01], [1.0, 3.31, 27.97], [-6.09, 8.51, 27.66], [4.44, 5.56, 27.89], [-0.53, 12.61, 29.85], [0.42, 5.19, 30.02], [2.76, 4.91, 29.1], [-4.75, 9.92, 30.02], [3.89, 6.88, 30.24], [-1.73, 5.96, 7.34], [5.98, 8.57, 8.57], [-0.72, 3.35, 8.56], [-3.96, 5.97, 8.9], [1.36, 11.98, 9.34], [1.36, 7.9, 9.35], [-2.03, 5.96, 9.21], [4.8, 9.94, 9.25], [-0.11, 13.91, 9.57], [3.58, 11.3, 9.93], [3.57, 8.58, 9.93], [0.77, 9.94, 10.62], [-2.32, 5.97, 11.17], [1.54, 12.53, 11.74], [-5.17, 7.34, 11.74], [-1.47, 1.99, 12.21], [3.81, 7.95, 12.47], [-2.9, 3.98, 12.47], [0.45, 9.94, 12.54], [0.43, 13.92, 12.54], [2.38, 9.94, 12.84], [-0.66, 7.35, 13.36], [-0.66, 4.57, 13.36], [-3.61, 5.96, 13.8], [0.16, 9.94, 14.48], [3.92, 8.55, 14.92], [-2.79, 3.38, 14.92], [0.87, 13.92, 15.44], [-0.55, 3.98, 15.74], [6.16, 7.95, 15.74], [-3.9, 5.96, 15.74], [2.81, 9.94, 15.74], [-1.96, 5.96, 16.04], [1.69, 11.33, 16.56], [1.69, 8.55, 16.56], [-1.25, 1.99, 17.01], [-4.19, 5.96, 17.68], [-0.43, 4.57, 18.13], [-0.43, 7.35, 18.13], [3.23, 9.94, 18.65], [1.81, 7.95, 18.95], [1.81, 11.93, 18.95], [-1.54, 1.99, 18.95], [-1.54, 5.96, 18.95], [0.4, 9.94, 19.25], [-2.66, 7.35, 19.77], [-2.66, 4.57, 19.77], [1.1, 13.92, 20.21], [4.87, 9.94, 20.89], [1.93, 8.55, 21.33], [1.93, 11.33, 21.33], [-1.12, 5.96, 21.85], [-2.54, 3.98, 22.15], [4.17, 7.95, 22.15], [0.81, 13.92, 22.15], [0.81, 9.94, 22.15], [-3.95, 5.96, 22.45], [-0.3, 3.38, 22.97], [-0.3, 0.6, 22.97], [3.46, 9.94, 23.41], [0.52, 13.92, 24.09], [-2.34, 4.63, 24.51], [-2.41, 7.38, 24.57], [1.25, 9.98, 25.1], [6.36, 7.9, 25.2], [-0.24, 3.94, 25.35], [3.2, 9.94, 25.36], [-3.47, 5.97, 25.39], [-1.57, 1.98, 25.6], [-4.6, 7.28, 26.33], [2.14, 12.51, 26.18], [-1.11, 7.56, 27.43], [2.85, 9.92, 27.28], [5.21, 8.57, 28.16], [-1.14, 3.82, 27.95], [-4.31, 7.45, 29.25], [1.4, 13.54, 28.16], [0.5, 9.37, 27.53], [-1.6, 7.39, 29.39], [-1.72, 2.4, 29.46], [-6.52, 8.04, 30.21], [2.4, 11.59, 29.37], [0.61, 10.04, 30.02], [-2.98, 4.52, 31.22], [-1.06, 9.58, 42.89], [-1.99, 12.26, 43.06], [-3.39, 10.84, 41.1], [-2.48, 8.24, 41.08], [-1.05, 9.57, 39.17], [-1.95, 12.14, 39.17], [-3.39, 10.85, 37.27], [-2.48, 8.26, 37.27], [-1.05, 9.56, 35.36], [-1.96, 12.15, 35.38], [-3.41, 10.84, 33.5], [-2.54, 8.31, 33.37], [-1.02, 9.57, 31.39], [-2.1, 12.15, 31.59], [2.29, 5.6, 42.89], [1.36, 8.28, 43.06], [-0.03, 6.86, 41.1], [0.88, 4.26, 41.08], [2.31, 5.59, 39.17], [1.4, 8.17, 39.17], [-0.03, 6.87, 37.27], [0.87, 4.28, 37.27], [2.31, 5.59, 35.4], [1.41, 8.19, 35.38], [-0.02, 6.9, 33.49], [0.94, 4.35, 33.42], [2.33, 5.55, 31.06], [1.39, 8.12, 31.59], [-4.41, 8.25, 42.89], [1.36, 2.98, 43.06], [-0.03, 1.56, 41.1], [-5.83, 6.91, 41.08], [-4.4, 8.24, 39.17], [1.4, 2.87, 39.17], [-0.03, 1.57, 37.27], [-5.84, 6.93, 37.27], [-4.4, 8.23, 35.36], [1.4, 2.88, 35.38], [0.02, 1.62, 33.45], [-5.86, 6.95, 33.41], [-4.51, 8.04, 31.18], [1.49, 2.85, 31.48], [2.29, 10.9, 42.89], [1.36, 13.59, 43.06], [-0.03, 12.16, 41.1], [0.88, 9.57, 41.08], [2.31, 10.89, 39.17], [1.4, 13.47, 39.17], [-0.03, 12.17, 37.27], [0.87, 9.58, 37.27], [2.3, 10.9, 35.37], [1.41, 13.48, 35.35], [-0.07, 12.17, 33.46], [0.87, 9.64, 33.46], [2.23, 10.84, 31.17], [1.22, 13.48, 31.53], [-1.06, 4.28, 42.89], [-1.99, 6.96, 43.06], [-3.39, 5.53, 41.1], [-2.48, 2.94, 41.08], [-1.05, 4.27, 39.17], [-1.95, 6.84, 39.17], [-3.39, 5.55, 37.27], [-2.48, 2.96, 37.27], [-1.04, 4.27, 35.34], [-1.97, 6.84, 35.34], [-3.4, 5.52, 33.35], [4.23, 10.87, 33.46], [-0.84, 4.29, 31.38], [-1.88, 6.95, 31.59], [5.65, 6.93, 42.89], [4.72, 9.61, 43.06], [3.32, 8.18, 41.1], [4.23, 5.59, 41.08], [5.66, 6.92, 39.17], [4.76, 9.49, 39.17], [3.32, 8.2, 37.27], [4.22, 5.61, 37.27], [5.66, 6.91, 35.34], [4.77, 9.5, 35.36], [3.29, 8.21, 33.47], [4.15, 5.63, 33.41], [5.6, 6.94, 31.44], [4.73, 9.56, 31.58]], "relaxed_positions_A": [[4.98, 5.96, 7.34], [-0.73, 8.57, 8.57], [-0.72, 11.3, 8.56], [2.75, 5.97, 8.9], [1.36, 4.03, 9.34], [-5.35, 7.9, 9.35], [4.68, 5.96, 9.21], [-1.91, 9.94, 9.25], [-0.11, 5.96, 9.57], [-3.13, 11.3, 9.93], [-3.14, 8.58, 9.93], [0.77, 1.99, 10.62], [4.39, 5.97, 11.17], [1.54, 4.58, 11.74], [1.54, 7.34, 11.74], [-1.47, 9.94, 12.21], [-2.9, 7.95, 12.47], [-2.9, 11.94, 12.47], [0.45, 1.99, 12.54], [0.43, 5.96, 12.54], [-4.32, 9.94, 12.84], [6.04, 7.35, 13.36], [-0.66, 12.53, 13.36], [3.1, 5.96, 13.8], [0.16, 1.99, 14.48], [-2.79, 8.55, 14.92], [-2.79, 11.33, 14.92], [0.87, 5.96, 15.44], [-0.55, 11.93, 15.74], [-0.55, 7.95, 15.74], [2.81, 5.96, 15.74], [-3.9, 9.94, 15.74], [4.75, 5.96, 16.04], [1.69, 3.38, 16.56], [-5.01, 8.55, 16.56], [-1.25, 9.94, 17.01], [2.52, 5.96, 17.68], [-0.43, 12.53, 18.13], [-0.43, 15.31, 18.13], [-3.48, 9.94, 18.65], [-4.9, 7.95, 18.95], [1.81, 3.98, 18.95], [-1.54, 9.94, 18.95], [-1.54, 13.92, 18.95], [0.4, 1.99, 19.25], [4.05, 7.35, 19.77], [-2.66, 12.53, 19.77], [1.1, 5.96, 20.21], [-1.83, 9.94, 20.89], [-4.78, 8.55, 21.33], [1.93, 3.38, 21.33], [-1.12, 13.92, 21.85], [-2.54, 11.93, 22.15], [-2.54, 7.95, 22.15], [0.81, 5.96, 22.15], [0.81, 1.99, 22.15], [2.75, 5.96, 22.45], [-0.3, 11.33, 22.97], [-0.3, 8.55, 22.97], [-3.25, 9.94, 23.41], [0.52, 5.96, 24.09], [-2.51, 12.56, 24.58], [4.12, 7.37, 24.54], [1.21, 1.92, 25.09], [-0.23, 7.92, 25.25], [-0.26, 11.96, 25.42], [-3.55, 9.92, 25.36], [3.03, 5.98, 25.4], [-1.61, 9.97, 25.67], [1.87, 7.33, 26.24], [1.89, 4.56, 26.21], [-0.66, 14.05, 26.74], [-3.93, 9.9, 27.29], [-1.91, 10.08, 29.65], [0.01, 11.58, 27.88], [1.56, 7.53, 30.04], [1.04, 3.41, 28.1], [-6.01, 8.6, 27.73], [4.49, 5.53, 27.91], [-0.44, 12.54, 29.89], [0.42, 5.26, 29.93], [2.82, 4.9, 29.06], [-4.65, 9.95, 30.0], [3.95, 6.89, 30.2], [-1.73, 5.96, 7.34], [5.98, 8.57, 8.57], [-0.72, 3.35, 8.56], [-3.96, 5.97, 8.9], [1.36, 11.98, 9.34], [1.36, 7.9, 9.35], [-2.03, 5.96, 9.21], [4.8, 9.94, 9.25], [-0.11, 13.91, 9.57], [3.58, 11.3, 9.93], [3.57, 8.58, 9.93], [0.77, 9.94, 10.62], [-2.32, 5.97, 11.17], [1.54, 12.53, 11.74], [-5.17, 7.34, 11.74], [-1.47, 1.99, 12.21], [3.81, 7.95, 12.47], [-2.9, 3.98, 12.47], [0.45, 9.94, 12.54], [0.43, 13.92, 12.54], [2.38, 9.94, 12.84], [-0.66, 7.35, 13.36], [-0.66, 4.57, 13.36], [-3.61, 5.96, 13.8], [0.16, 9.94, 14.48], [3.92, 8.55, 14.92], [-2.79, 3.38, 14.92], [0.87, 13.92, 15.44], [-0.55, 3.98, 15.74], [6.16, 7.95, 15.74], [-3.9, 5.96, 15.74], [2.81, 9.94, 15.74], [-1.96, 5.96, 16.04], [1.69, 11.33, 16.56], [1.69, 8.55, 16.56], [-1.25, 1.99, 17.01], [-4.19, 5.96, 17.68], [-0.43, 4.57, 18.13], [-0.43, 7.35, 18.13], [3.23, 9.94, 18.65], [1.81, 7.95, 18.95], [1.81, 11.93, 18.95], [-1.54, 1.99, 18.95], [-1.54, 5.96, 18.95], [0.4, 9.94, 19.25], [-2.66, 7.35, 19.77], [-2.66, 4.57, 19.77], [1.1, 13.92, 20.21], [4.87, 9.94, 20.89], [1.93, 8.55, 21.33], [1.93, 11.33, 21.33], [-1.12, 5.96, 21.85], [-2.54, 3.98, 22.15], [4.17, 7.95, 22.15], [0.81, 13.92, 22.15], [0.81, 9.94, 22.15], [-3.95, 5.96, 22.45], [-0.3, 3.38, 22.97], [-0.3, 0.6, 22.97], [3.46, 9.94, 23.41], [0.52, 13.92, 24.09], [-2.35, 4.63, 24.48], [-2.42, 7.38, 24.52], [1.23, 9.96, 25.08], [6.34, 7.93, 25.27], [-0.28, 3.96, 25.41], [3.16, 9.93, 25.35], [-3.5, 5.97, 25.34], [-1.61, 1.99, 25.54], [-4.65, 7.28, 26.26], [2.1, 12.5, 26.12], [-1.1, 7.52, 27.4], [2.8, 9.9, 27.24], [5.27, 8.62, 27.95], [-1.13, 3.77, 27.75], [-4.33, 7.47, 29.18], [1.39, 13.55, 28.14], [0.45, 9.34, 27.57], [-1.66, 7.36, 29.39], [-1.65, 2.4, 29.39], [-6.53, 8.05, 30.17], [2.45, 11.6, 29.35], [0.69, 9.94, 30.0], [-2.91, 4.47, 31.31], [-1.04, 9.58, 42.9], [-1.97, 12.26, 43.07], [-3.37, 10.83, 41.11], [-2.46, 8.24, 41.09], [-1.03, 9.57, 39.18], [-1.93, 12.14, 39.19], [-3.37, 10.85, 37.28], [-2.46, 8.26, 37.28], [-1.04, 9.56, 35.35], [-1.94, 12.16, 35.39], [-3.38, 10.84, 33.5], [-2.53, 8.32, 33.35], [-1.03, 9.59, 31.35], [-2.07, 12.16, 31.61], [2.31, 5.6, 42.9], [1.38, 8.28, 43.07], [-0.01, 6.86, 41.11], [0.89, 4.26, 41.09], [2.32, 5.59, 39.18], [1.42, 8.17, 39.19], [-0.02, 6.87, 37.28], [0.89, 4.28, 37.28], [2.31, 5.6, 35.4], [1.42, 8.2, 35.39], [-0.01, 6.89, 33.52], [0.94, 4.33, 33.4], [2.38, 5.55, 31.03], [1.39, 8.1, 31.63], [-4.39, 8.25, 42.9], [1.38, 2.98, 43.07], [-0.01, 1.56, 41.11], [-5.81, 6.91, 41.09], [-4.38, 8.24, 39.18], [1.42, 2.86, 39.19], [-0.02, 1.57, 37.28], [-5.82, 6.93, 37.28], [-4.38, 8.25, 35.37], [1.41, 2.89, 35.38], [0.03, 1.62, 33.44], [-5.82, 6.97, 33.41], [-4.51, 8.03, 31.13], [1.54, 2.86, 31.48], [2.31, 10.9, 42.9], [1.38, 13.58, 43.07], [-0.01, 12.16, 41.11], [0.89, 9.56, 41.09], [2.32, 10.89, 39.18], [1.42, 13.47, 39.19], [-0.02, 12.17, 37.28], [0.89, 9.58, 37.28], [2.31, 10.89, 35.36], [1.44, 13.49, 35.35], [-0.04, 12.19, 33.49], [0.88, 9.63, 33.42], [2.22, 10.88, 31.16], [1.26, 13.5, 31.53], [-1.04, 4.28, 42.9], [-1.97, 6.96, 43.07], [-3.37, 5.53, 41.11], [-2.46, 2.94, 41.09], [-1.03, 4.26, 39.18], [-1.93, 6.84, 39.19], [-3.37, 5.54, 37.28], [-2.46, 2.95, 37.28], [-1.03, 4.27, 35.36], [-1.97, 6.86, 35.34], [-3.36, 5.54, 33.36], [4.26, 10.84, 33.47], [-0.76, 4.29, 31.3], [-1.84, 6.97, 31.59], [5.67, 6.93, 42.9], [4.74, 9.61, 43.07], [3.34, 8.18, 41.11], [4.25, 5.59, 41.09], [5.68, 6.91, 39.18], [4.78, 9.49, 39.19], [3.34, 8.19, 37.28], [4.24, 5.61, 37.28], [5.68, 6.91, 35.35], [4.79, 9.5, 35.36], [3.31, 8.2, 33.47], [4.17, 5.63, 33.41], [5.64, 6.92, 31.46], [4.75, 9.56, 31.53]], "largest_force_eV_per_A": 0.057}, "notes_on_the_results": {"warnings": ["The Fermi level has reached r²SCAN's own conduction band, whose carriers hold it back, so the barriers are less sure. The edges are read just behind the relaxed atoms.", "The joined cell has rearranged, moving an atom of F in AgAuF₄ by 4.0 Å, and another search could end elsewhere.", "The crystals have begun to react or mix, and the values include that. These atoms have lost at least half of their shortest bonds to their own crystal, and are bonded to the other: 8 F of AgAuF₄ (from Au to Zr), 2 F of AgAuF₄ (from Au to Si) and 3 Au of AgAuF₄ (from F to Si)."]}, "run_times": ["structure search with the learned potential PET-MAD and D3 (252 atoms): 1,234 s on 16 vCPUs (AMD EPYC).", "r²SCAN+rVV10 potentials and edges of a bulk crystal in our DFT code (12 atoms): 5 s on 16 vCPUs (AMD EPYC).", "HSE06 band edges of a bulk crystal in our DFT code (12 atoms): 8 s on 16 vCPUs (AMD EPYC).", "r²SCAN+rVV10 relaxation of a slab in our DFT code, 3 runs (84 to 252 atoms): 29 to 1,063 s each on 16 vCPUs (AMD EPYC).", "r²SCAN+rVV10 single point of a slab in our DFT code, 2 runs (168 to 252 atoms): 143 to 764 s each on 60 vCPUs (Intel Xeon).", "r²SCAN+rVV10 single point of a slab in our DFT code (84 atoms): 44 s on 16 vCPUs (Intel Xeon)."]}